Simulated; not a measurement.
{"formula": "Ba7Ir(BO3)6", "space_group": "R-3", "property": "Bader charges", "method": {"name": "r²SCAN, with Bader's analysis of the density", "program": "our DFT code", "known_error": "In our tests on over 100 crystals, our DFT code's and VASP's mean charges of an element differed by 0.01 e in the median, and by about 0.3 e at most, in perchlorates, where our DFT code's match a calculation with all the electrons."}, "notes": ["Sites are numbered by element in the order of the structure's list, and are given only where an element's atoms differ by 0.05 e or more.", "A Bader charge is not an oxidation state: in a salt it's usually smaller, and in an alloy it also counts how the atoms share the space.", "Our own script averages the atoms' charges, and gives any maximum of the density on a bond between two like atoms of a non-metal or metalloid to those atoms.", "The values leave out spin–orbit coupling.", "The remaining notes are on the crystal's structure and ground state.", "The magnetic orders were compared without spin–orbit coupling, which is strong on Ir, and can change which is lowest.", "r²SCAN can choose the wrong magnetic order, or give one to a crystal that really has none."], "caution": "The crystal's structure or ground state is in some doubt; see the notes after the results.", "values": {"mean_charges_e": {"Ba": 1.63, "Ir": 1.81, "B": 2.39, "O": -1.53}, "charges_of_unlike_sites_e": {"O1": -1.6, "O2": -1.4, "O3": -1.6}, "mean_basin_volumes_Å3": {"Ba": 24.0, "Ir": 12.9, "B": 1.7, "O": 15.5}}, "structure": {"cell": {"a": 13.067, "c": 9.532}, "sites": [["Ba", "3a", 0, 0, 0], ["Ba", "18f", 0.0361, 0.4679, 0.3002], ["Ir", "3b", 0, 0, 0.5], ["B", "18f", 0.0569, 0.1887, 0.2544], ["O", "18f", 0.0084, 0.2534, 0.2052], ["O", "18f", 0.03, 0.1478, 0.3949], ["O", "18f", 0.0354, 0.8659, 0.1785]], "relaxed_in": "r²SCAN", "starting_structure": "a guess, made by putting other elements into another crystal's structure, and relaxing or resizing it with learned potentials"}, "ground_state": {"method": "r²SCAN", "program": "our DFT code", "energy_above_hull_meV_per_atom": 2, "magnetic_order": "ferromagnetic", "kind_of_order_is_decided_in_this_method": false}, "notes_on_the_results": {"notes": ["The remaining notes are on the crystal's structure and ground state.", "The magnetic order is undecided, since the lowest states are too close to rank with confidence. The spins lie 8.1 Å or more apart and hardly couple, so they would be paramagnetic at all but the lowest temperatures.", "A distortion to a lower symmetry strains the crystal by up to 0.7% and shifts atoms by up to 0.06 Å, which is averaged out in the structure that is given.", "Without a U, the gap in r²SCAN of a compound with moments on an open d shell can be several times too narrow."]}, "run_times": {"this_property": ["Our DFT code, r²SCAN single point with Bader charges (32 atoms, 96 k-points, spin-polarised): 1.8 min on 16 vCPUs (AMD EPYC)."]}}